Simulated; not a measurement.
{"formula": "Sc3Bi2", "space_group": "P4/m", "property": "plasma frequency and Fermi velocity", "method": {"name": "r²SCAN+rVV10", "program": "The DFT code and BoltzTraP2 26.3.1", "known_error": "In our tests on 28 metals, its plasma frequencies missed the measured ones by 13% in the median and were mostly too high, most of all in the magnets Fe and FeSn, at 1.7 and 2.6 times the measured."}, "notes": ["BoltzTraP2 interpolated the bands from 418 irreducible k-points. The sums over the Fermi surface are at 300 K, without spin–orbit coupling. The plasma frequency is Drude's, unscreened. All electrons are taken to have one mean free path λ, which isn't calculated. Correlations that make electrons heavier are left out.", "These are the figures of the magnetic order that is given, and can change much with that order.", "The remaining notes are on the crystal's structure and ground state.", "r²SCAN+rVV10 can give a metal moments that are too large, or that the real one lacks, and can choose the wrong order."], "caution": "The crystal's structure or ground state is in some doubt; see the notes after the results.", "values": {"plasma_frequency_eV": 1.56, "rms_fermi_velocity_1e5_m_per_s": 1.81, "resistivity_times_mean_free_path_1e-16_ohm_m2": 42.2, "lowest_plasma_frequency_eV": 1.24, "highest_plasma_frequency_eV": 2.05, "resistivity_times_mean_free_path_along_best_axis_1e-16_ohm_m2": 25.8, "resistivity_times_mean_free_path_along_worst_axis_1e-16_ohm_m2": 61.9, "spin_polarisation_of_current_percent": 9}, "structure": {"cell": {"a": 11.109, "c": 4.175}, "sites": [["Sc", "1a", 0, 0, 0], ["Sc", "1d", 0.5, 0.5, 0.5], ["Sc", "2e", 0, 0.5, 0], ["Sc", "4j", 0.32, 0.3677, 0], ["Sc", "4k", 0.1035, 0.7898, 0.5], ["Bi", "4j", 0.0847, 0.2511, 0], ["Bi", "4k", 0.2137, 0.5456, 0.5]], "relaxed_in": "r²SCAN+rVV10", "starting_structure": "a guess, made by putting other elements into another crystal's structure, and relaxing or resizing it with learned potentials"}, "ground_state": {"method": "r²SCAN+rVV10", "program": "dft", "energy_above_hull_meV_per_atom": 43, "magnetic_order": "ferromagnetic", "kind_of_order_is_decided_in_this_method": false}, "notes_on_the_results": {"notes": ["The plasma frequency is 1.24 eV in the ab plane and 2.05 along c, with a root mean square of 1.56.", "The resistivity times λ is 61.9 × 10⁻¹⁶ Ω m² in the ab plane and 25.8 along c, with a harmonic mean of 42.2.", "The mean plasma frequency is 1.15 eV for the majority spin and 1.05 eV for the minority spin, which add in squares. In these sums the two spins have 0.52 and 0.21 states per eV and atom, with root-mean-square velocities of 1.58 and 2.27 × 10⁵ m/s. With one relaxation time, the current's spin polarisation is 9%, in favour of the majority spin.", "The remaining notes are on the crystal's structure and ground state.", "The magnetic order is undecided, since the lowest states are too close to rank with confidence."]}, "run_times": {"this_property": ["r²SCAN+rVV10 single point with band energies, 7 runs (20 atoms, 192 k-points, spin-polarised): from 68 s (bands at 27 k-points) to 4.2 min (bands at 320 k-points) on 16 vCPUs (Intel Xeon), summing to 20 min.", "BoltzTraP2, band interpolation and Boltzmann transport, 4 runs (20 atoms, 22 bands): from 3 s (27 irreducible k-points) to 6 s (418 irreducible k-points) on 4 vCPUs (Intel Xeon), summing to 17 s.", "Together these used 5.3 vCPU-hours."]}}